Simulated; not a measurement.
{"material": "Cmcm MgTi₂O₅(001) on F-43m BN(110)", "family": "junctions of semiconductors and insulators", "design": {"substrate": "BN F-43m", "film": "MgTi2O5", "fit": 1}, "method": "One abrupt interface between two stoichiometric slabs in vacuum, at 0 K, with the film strained to the substrate. Indices are on the axes of each space group's standard setting. Each crystal was relaxed beforehand in r²SCAN+rVV10 in VASP. The learned potential PET-MAD ranked its faces and endings, and with D3 chose the arrangement, and but for magnetic metals and some other magnets set the film's thinning and inner displacements and each slab's far face, which DFT holds as they are. r²SCAN+rVV10 in our DFT code (PAW, 480 eV, dipole correction) relaxed up to 6 Å on each side of the interface, and the same atoms of each slab alone, for up to three pairs of endings. The values are those of the pair with the highest work of separation less the cost of its two cuts, which is the potential's less what the bare slabs gain in DFT. Band edges are those of the unstrained bulk crystals in HSE06, plus any spin–orbit shift from r²SCAN in VASP, lined up by the atoms' potentials in each slab's middle, and followed to the interface along any field there.", "check_against_measurements": {"summary": "The valence offsets were compared with published measurements on 103 pairs, whatever face was measured, and the conduction offsets on 40, many of them derived from measured gaps. They were 0.91 and 0.93 eV off (root mean square). Half of the valence offsets were within 0.38 eV, but 19 missed by over 1 eV, and the worst by 3.9 eV. Sorted afterwards, those with a face that is said to be made neutral by a partly filled plane, or with a warning of a field, did no better than predicting no change, and those with a gap of over 6 eV were about 1.2 eV off. The work and the dipole are unchecked. About a fifth of the library was added after this comparison: most of its magnets, ordered alloys and semimetals, every crystal of over 24 atoms, and those with Pr, Nd or a noble gas.", "properties": {"valence offset": {"bar": "missed, with a mean error in a change of 0.92 eV, against a bar of 0.35 and 1.76 for predicting no change", "least_change_taken_as_resolved": "0.95 eV"}, "conduction offset": {"bar": "missed, with a mean error in a change of 0.70 eV, against a bar of 0.35 and 1.42 for predicting no change", "least_change_taken_as_resolved": "0.95 eV"}}}, "known_limit": "Our DFT code often warns that a k-mesh, which is shifted off Γ, lacks the crystal's symmetry. For 107 bulk crystals with that warning, the HSE06 gaps were within 0.1 eV of VASP's. Its effect on the slabs is untested.", "warnings": ["Nothing tests how far the two crystals would react in time, or whether this interface could be grown. Other faces, endings or oxygen contents can give very different values."], "substrate": {"formula": "BN", "space_group": "F-43m", "lattice_lengths_A": [3.611, 3.611, 3.611], "face": "(110)", "cells_in_the_ending": 1, "outer_planes_before_relaxing": "BN, BN at 1.3 Å, BN at 2.6 Å", "on_the_relaxed_bare_face": "each element's outermost atom lies at a depth of 0.0 Å for N and 0.2 Å for B", "hse06_gap_eV": 5.79, "r2scan_rvv10_gap_without_spin_orbit_coupling_eV": 4.96, "spin_orbit_coupling_included": false, "bare_ionisation_energy_eV": 7.96, "bare_electron_affinity_eV": 2.17}, "film": {"formula": "MgTi2O5", "space_group": "Cmcm", "lattice_lengths_A": [3.732, 9.705, 9.969], "face": "(001)", "cells_in_the_ending": 1, "outer_planes_before_relaxing": "O, TiO at 0.5 Å, TiO at 1.8 Å, O at 2.3 Å", "on_the_relaxed_bare_face": "each element's outermost atom lies at a depth of 0.0 Å for O, 0.7 Å for Ti and 3.6 Å for Mg", "note": "The lattice lengths are the unstrained crystal's, and the bare levels the strained film's.", "hse06_gap_eV": 4.45, "r2scan_rvv10_gap_without_spin_orbit_coupling_eV": 3.23, "spin_orbit_coupling_included": false, "bare_ionisation_energy_eV": 8.04, "bare_electron_affinity_eV": 3.59}, "fit": "2 cells of MgTi₂O₅(001) on 4 of BN(110), with [1-10] along [1-10], in 36.9 Å² and 152 atoms; the film is strained by +3.7% and −1.8% in the plane and −0.6% along its normal", "values": {"valence_offset_eV": -1.93, "conduction_offset_eV": -3.28, "work_of_separation_J_per_m2": 2.02, "shortest_distance_across_A": 1.48, "interface_dipole_eV": -1.85, "alignment": "staggered (type II), with the lower conduction edge in MgTi₂O₅ and the higher valence edge in BN"}, "standard_errors": {}, "definitions": {"valence_offset_eV": "The film's valence edge less the substrate's.", "conduction_offset_eV": "The film's conduction edge less the substrate's.", "work_of_separation_J_per_m2": "The energy to part the interface into two relaxed slabs, with the film still strained.", "shortest_distance_across_A": "The shortest distance between an atom of the substrate and one of the film.", "interface_dipole_eV": "How far joining raises the film's levels against the substrate's, from where a common vacuum level puts them."}, "search": ["the learned potential PET-MAD, with D3's dispersion, relaxed 32 placings of 2 pairs of endings, and has a work of separation of 2.12 J/m² for this one", "BN ends, before relaxing and in one cell of its face, in BN, BN at 1.3 Å, BN at 2.6 Å", "MgTi₂O₅ ends, before relaxing and in one cell of its face, in O, TiO at 0.5 Å, TiO at 1.8 Å, O at 2.3 Å"], "other_endings": ["in the same DFT with MgTi₂O₅ ending in MgO, O at 1.4 Å, TiO at 1.8 Å, which ranks 0.57 J/m² behind: valence offset −1.79 eV, conduction offset −3.13 eV, dipole −3.59 eV and work of separation 1.46 J/m², with a bare ionisation energy of 6.16 eV for MgTi₂O₅ and O–B nearest across (its joined cell's furthest atom, of O, moved 0.35 Å)"], "bonding": "shortest distance across 1.48 Å (O–B, the film's atom first); contacts within 1.17 times their covalent radii and 0.7 Å of both atoms' shortest: O–B 8.1 per nm² at 1.48–1.57 Å, Ti–N 8.1 per nm² at 1.99–2.54 Å, Ti–B 2.7 per nm² at 2.63 Å", "structure": {"cell_A": [[-5.106, 0.0, 0.0], [-2.553, -7.221, 0.0], [0.0, 0.0, 46.08]], "symbols": "B N B N B N B N B N B N B N B N B N B N B N B N B N B N B N B N B N B N B N B N B N B N B N B N B N B N B N B N B N B N B N B N B N B N B N B N B N B N B N B N B N B N B N B N Mg O O Ti O O Ti O Mg O O Ti O O Ti O Mg O O Ti O O Ti O Mg O O Ti O O Ti O Mg O O Ti O O Ti O Mg O O Ti O O Ti O Mg O O Ti O O Ti O Mg O O Ti O O Ti O", "substrate_atoms": 88, "positions_from_the_learned_potential_A": [[-5.11, -0.19, 7.12], [-3.83, -0.85, 6.9], [-3.83, -1.81, 8.12], [-5.11, -2.69, 8.14], [-5.11, -3.61, 9.46], [-3.83, -0.9, 9.45], [-3.83, -1.81, 10.72], [-5.11, -2.71, 10.72], [-5.11, -0.0, 11.99], [-3.83, -0.9, 11.99], [-3.83, -1.81, 13.27], [-5.11, -2.71, 13.27], [-5.11, -3.61, 14.55], [-3.83, -0.9, 14.55], [-3.83, -1.81, 15.82], [-5.11, -2.71, 15.82], [-5.1, -3.61, 17.09], [-3.83, -0.91, 17.08], [-3.81, -1.82, 18.39], [-5.1, -2.69, 18.38], [-5.14, -3.64, 19.6], [-3.77, -0.87, 19.58], [-2.55, -0.19, 7.12], [-1.28, -0.85, 6.9], [-1.28, -1.81, 8.12], [-2.55, -2.69, 8.14], [-2.55, -3.61, 9.46], [-1.28, -0.9, 9.45], [-1.28, -1.81, 10.72], [-2.55, -2.71, 10.72], [-2.55, -0.0, 11.99], [-1.28, -0.9, 11.99], [-1.28, -1.81, 13.27], [-2.55, -2.71, 13.27], [-2.55, -3.61, 14.55], [-1.28, -0.9, 14.55], [-1.28, -1.81, 15.82], [-2.55, -2.71, 15.82], [-2.55, -3.61, 17.11], [-1.28, -0.91, 17.09], [-1.27, -1.83, 18.36], [-2.56, -2.72, 18.4], [-2.65, -3.74, 19.73], [-1.24, -0.86, 19.59], [-5.11, -3.8, 7.12], [-3.83, -4.46, 6.9], [-3.83, -5.42, 8.12], [-5.11, -6.3, 8.14], [-2.55, -0.0, 9.46], [-3.83, -4.51, 9.45], [-3.83, -5.42, 10.72], [-5.11, -6.32, 10.72], [-5.11, -3.61, 11.99], [-3.83, -4.51, 11.99], [-3.83, -5.42, 13.27], [-5.11, -6.32, 13.27], [-2.55, 0.0, 14.55], [-3.83, -4.51, 14.55], [-3.83, -5.42, 15.82], [-5.11, -6.32, 15.82], [-2.56, -0.01, 17.06], [-3.83, -4.51, 17.09], [-3.84, -5.41, 18.4], [-5.11, -6.31, 18.35], [-2.53, -0.18, 19.36], [-3.93, -4.54, 19.62], [-2.55, -3.8, 7.12], [-6.38, -4.46, 6.9], [-6.38, -5.42, 8.12], [-2.55, -6.3, 8.14], [-5.11, -0.0, 9.46], [-6.38, -4.51, 9.45], [-6.38, -5.42, 10.72], [-2.55, -6.32, 10.72], [-2.55, -3.61, 11.99], [-6.38, -4.51, 11.99], [-6.38, -5.42, 13.27], [-2.55, -6.32, 13.27], [-5.11, 0.0, 14.55], [-6.38, -4.51, 14.55], [-6.38, -5.42, 15.82], [-2.55, -6.32, 15.82], [-5.11, -0.0, 17.1], [-6.38, -4.51, 17.09], [-6.4, -5.41, 18.36], [-2.55, -6.3, 18.37], [-7.54, -7.22, 19.65], [-6.4, -4.51, 19.59], [-3.63, -6.61, 39.07], [-4.79, -4.99, 39.18], [-2.15, -5.99, 37.99], [-5.65, -5.3, 37.5], [-4.61, -6.96, 37.35], [-4.03, -4.7, 36.18], [-2.94, -6.32, 36.12], [-6.46, -5.66, 35.67], [-5.11, -5.09, 34.33], [-3.73, -6.63, 34.32], [-6.44, -5.7, 32.98], [-2.96, -6.31, 32.51], [-4.05, -4.7, 32.47], [-4.57, -6.96, 31.23], [-5.66, -5.34, 31.19], [-2.18, -5.95, 30.71], [-3.51, -6.57, 29.37], [-4.89, -5.03, 29.37], [-2.18, -5.95, 28.03], [-5.66, -5.34, 27.55], [-4.57, -6.96, 27.52], [-4.05, -4.7, 26.27], [-2.96, -6.31, 26.23], [-6.44, -5.7, 25.76], [-5.17, -5.04, 24.42], [-3.75, -6.61, 24.41], [-6.63, -5.25, 22.97], [-3.06, -6.26, 22.61], [-4.16, -4.68, 22.62], [-4.71, -6.86, 21.57], [-5.67, -5.29, 21.34], [-7.35, -6.41, 20.89], [-4.9, -3.0, 39.07], [-0.96, -1.38, 39.18], [-3.43, -2.38, 37.99], [-1.82, -1.69, 37.5], [-5.88, -3.35, 37.35], [-5.3, -1.09, 36.18], [-4.21, -2.71, 36.12], [-2.63, -2.05, 35.67], [-1.28, -1.48, 34.33], [-5.01, -3.02, 34.32], [-2.61, -2.09, 32.98], [-4.24, -2.7, 32.51], [-5.32, -1.09, 32.47], [-5.84, -3.35, 31.23], [-1.83, -1.73, 31.19], [-3.45, -2.34, 30.71], [-4.79, -2.96, 29.37], [-1.06, -1.42, 29.37], [-3.45, -2.34, 28.03], [-1.83, -1.73, 27.55], [-5.84, -3.34, 27.52], [-5.32, -1.09, 26.27], [-4.24, -2.7, 26.23], [-2.61, -2.09, 25.76], [-1.27, -1.45, 24.45], [-4.96, -2.99, 24.38], [-2.7, -1.78, 23.07], [-4.13, -2.71, 22.59], [-5.34, -1.11, 22.65], [-5.3, -2.98, 21.0], [-1.63, -1.6, 21.42], [-2.7, -3.05, 21.02]], "relaxed_positions_A": [[-5.11, -0.19, 7.12], [-3.83, -0.85, 6.9], [-3.83, -1.81, 8.12], [-5.11, -2.69, 8.14], [-5.11, -3.61, 9.46], [-3.83, -0.9, 9.45], [-3.83, -1.81, 10.72], [-5.11, -2.71, 10.72], [-5.11, 0.0, 11.99], [-3.83, -0.9, 11.99], [-3.83, -1.81, 13.27], [-5.11, -2.71, 13.27], [-5.11, -3.61, 14.55], [-3.83, -0.9, 14.55], [-3.83, -1.81, 15.82], [-5.11, -2.71, 15.82], [-5.1, -3.61, 17.1], [-3.83, -0.91, 17.09], [-3.81, -1.82, 18.4], [-5.1, -2.69, 18.39], [-5.14, -3.63, 19.59], [-3.75, -0.87, 19.61], [-2.55, -0.19, 7.12], [-1.28, -0.85, 6.9], [-1.28, -1.81, 8.12], [-2.55, -2.69, 8.14], [-2.55, -3.61, 9.46], [-1.28, -0.9, 9.45], [-1.28, -1.81, 10.72], [-2.55, -2.71, 10.72], [-2.55, 0.0, 11.99], [-1.28, -0.9, 11.99], [-1.28, -1.81, 13.27], [-2.55, -2.71, 13.27], [-2.55, -3.61, 14.55], [-1.28, -0.9, 14.55], [-1.28, -1.81, 15.82], [-2.55, -2.71, 15.82], [-2.56, -3.61, 17.11], [-1.28, -0.91, 17.09], [-1.26, -1.83, 18.37], [-2.56, -2.73, 18.42], [-2.65, -3.73, 19.73], [-1.23, -0.84, 19.6], [-5.11, -3.8, 7.12], [-3.83, -4.46, 6.9], [-3.83, -5.42, 8.12], [-5.11, -6.3, 8.14], [-2.55, -0.0, 9.46], [-3.83, -4.51, 9.45], [-3.83, -5.42, 10.72], [-5.11, -6.32, 10.72], [-5.11, -3.61, 11.99], [-3.83, -4.51, 11.99], [-3.83, -5.42, 13.27], [-5.11, -6.32, 13.27], [-2.55, 0.0, 14.55], [-3.83, -4.51, 14.55], [-3.83, -5.42, 15.82], [-5.11, -6.32, 15.82], [-2.56, -0.02, 17.06], [-3.83, -4.51, 17.1], [-3.84, -5.41, 18.4], [-5.1, -6.31, 18.37], [-2.53, -0.17, 19.37], [-3.93, -4.53, 19.64], [-2.55, -3.8, 7.12], [-6.38, -4.46, 6.9], [-6.38, -5.42, 8.12], [-2.55, -6.3, 8.14], [-5.11, -0.0, 9.46], [-6.38, -4.51, 9.45], [-6.38, -5.42, 10.72], [-2.55, -6.32, 10.72], [-2.55, -3.61, 11.99], [-6.38, -4.51, 11.99], [-6.38, -5.42, 13.27], [-2.55, -6.32, 13.27], [-5.11, 0.0, 14.55], [-6.38, -4.51, 14.55], [-6.38, -5.42, 15.82], [-2.55, -6.32, 15.82], [-5.1, 0.0, 17.1], [-6.38, -4.51, 17.09], [-6.4, -5.41, 18.37], [-2.55, -6.3, 18.38], [-7.54, -7.21, 19.66], [-6.39, -4.51, 19.6], [-3.64, -6.59, 39.07], [-4.8, -4.97, 39.18], [-2.17, -5.97, 37.99], [-5.66, -5.28, 37.5], [-4.62, -6.94, 37.35], [-4.05, -4.68, 36.18], [-2.95, -6.3, 36.12], [-6.48, -5.64, 35.67], [-5.12, -5.07, 34.32], [-3.75, -6.61, 34.32], [-6.46, -5.68, 32.98], [-2.98, -6.29, 32.51], [-4.07, -4.68, 32.47], [-4.58, -6.94, 31.23], [-5.67, -5.32, 31.19], [-2.19, -5.93, 30.71], [-3.53, -6.55, 29.37], [-4.91, -5.01, 29.37], [-2.19, -5.93, 28.03], [-5.67, -5.32, 27.55], [-4.58, -6.94, 27.51], [-4.06, -4.68, 26.27], [-2.98, -6.29, 26.23], [-6.46, -5.68, 25.76], [-5.17, -5.02, 24.41], [-3.75, -6.58, 24.44], [-6.64, -5.23, 22.98], [-3.06, -6.24, 22.61], [-4.16, -4.65, 22.63], [-4.71, -6.82, 21.58], [-5.68, -5.26, 21.34], [-7.34, -6.39, 20.91], [-4.92, -2.98, 39.07], [-0.97, -1.36, 39.18], [-3.44, -2.36, 37.99], [-1.83, -1.67, 37.5], [-5.9, -3.33, 37.35], [-5.32, -1.07, 36.18], [-4.23, -2.69, 36.12], [-2.65, -2.03, 35.67], [-1.29, -1.46, 34.32], [-5.02, -3.0, 34.32], [-2.63, -2.07, 32.98], [-4.25, -2.68, 32.51], [-5.34, -1.07, 32.47], [-5.86, -3.33, 31.23], [-1.85, -1.71, 31.19], [-3.47, -2.32, 30.71], [-4.8, -2.94, 29.37], [-1.08, -1.4, 29.37], [-3.47, -2.32, 28.03], [-1.84, -1.71, 27.55], [-5.86, -3.33, 27.51], [-5.34, -1.07, 26.27], [-4.25, -2.68, 26.23], [-2.63, -2.07, 25.76], [-1.28, -1.43, 24.45], [-4.97, -2.97, 24.4], [-2.72, -1.75, 23.08], [-4.14, -2.69, 22.57], [-5.36, -1.09, 22.66], [-5.3, -2.96, 21.01], [-1.64, -1.58, 21.4], [-2.7, -3.04, 21.04]], "largest_force_eV_per_A": 0.189}, "run_times": ["structure search with the learned potential PET-MAD and D3 (152 atoms): 548 s on 16 vCPUs (AMD EPYC).", "r²SCAN+rVV10 potentials and edges of a bulk crystal in our DFT code, 2 runs (2 to 16 atoms): 5 to 15 s each on 16 vCPUs (AMD EPYC, Intel Xeon).", "HSE06 band edges of a bulk crystal in our DFT code, 2 runs (2 to 16 atoms): 6 to 21 s each on 16 vCPUs (AMD EPYC, Intel Xeon).", "r²SCAN+rVV10 relaxation of a slab in our DFT code, 5 runs (64 to 152 atoms): 52 to 600 s each on 16 vCPUs (Intel Xeon).", "r²SCAN+rVV10 single point of a slab in our DFT code, 5 runs (64 to 152 atoms): 25 to 205 s each on 16 vCPUs (AMD EPYC, Intel Xeon)."]}